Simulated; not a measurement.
{"material": "A monolayer of CuAlP₂Se₆, of CuInP₂S₆'s type, with 180° walls", "series": ["180° walls in monolayers of CuInP₂S₆'s type, with X, Al and Se: the element X changes", "180° walls in monolayers of CuInP₂S₆'s type, with Cu, X and Se: the element X changes", "180° walls in monolayers of CuInP₂S₆'s type, with Cu, Al and X: the element X changes"], "method": "Plane-wave PAW DFT in VASP, with static nuclei and no spin or spin–orbit coupling, for a free-standing layer. The layer's type of structure is assumed, and it may never have been made in that form. Stripes of the two polarities, with two uncharged walls along the first lattice vector, are relaxed in r²SCAN+rVV10, PBEsol and LDA, each on its own uniform layer's lattice, at 600 eV and 5×2 k-points in the wider cell. The starts aren't shaken, so a wall may be at a minimum or at the top of its barrier to motion, and no reconstruction was searched for. The FFT grids are set by hand, so that compared runs share them, and VASP warns wherever one is under its accurate size.", "definitions": "The cell is hexagonal, with 10 atoms. The polar shift is the height of the mobile ion (Cu or Ag) over the middle of the chalcogens' two planes. A wall's energy is half the stripes' over the uniform layer's in the same cell, per length, and is negative if stripes are preferred. The stripes' stray fields and the layer's bending add to it, so it goes on changing with their width. It's a lone wall's only where the stripes reach nearly the whole uniform shift. Its width is twice the uniform shift over the steepest gradient between rows, and so can't be much under their spacing.", "known_errors": ["These walls weren't checked against measurements. Their energy follows the depth of the polar well, which differs widely between the methods."], "doubts": ["Some of these results are doubtful; see the notes after them."], "walls that start between two rows of mobile ions, in a period of 2 cells": {"energy_of_a_wall_meV_per_A": {"r²SCAN+rVV10": -12.13, "PBEsol": -12.55, "LDA": -12.42}, "share_of_the_uniform_shift_that_the_stripes_reach": {"r²SCAN+rVV10": 1.08, "PBEsol": 1.16, "LDA": 1.18}, "r²SCAN+rVV10": {"distance_between_walls_A": 5.5, "polar_shift_of_each_row_A": [-1.264, 1.264], "polar_shift_with_no_walls_A": 1.172}}, "walls that start between two rows of mobile ions, in a period of 4 cells": {"they_relax_to_another_form": {"change": "The layer buckles, and mobile ions leave their usual sites or the other metal gains a seventh neighbour.", "its_energy_over_the_uniform_layer's_meV_per_cell": {"LDA": -70.2}}, "energy_of_a_wall_meV_per_A": {"r²SCAN+rVV10": -14.28, "PBEsol": -15.32}, "width_A": {"r²SCAN+rVV10": 5.2, "PBEsol": 4.9}, "share_of_the_uniform_shift_that_the_stripes_reach": {"r²SCAN+rVV10": 1.06, "PBEsol": 1.13}, "r²SCAN+rVV10": {"distance_between_walls_A": 10.9, "polar_shift_of_each_row_A": [-1.223, 1.244, 1.223, -1.244], "polar_shift_with_no_walls_A": 1.172}}, "methods_agree_on_its_energy's_sign": "yes", "r²SCAN+rVV10_structure_of_the_wider_stripes_with_walls_between_two_rows_of_mobile_ions": {"cell_A": [[5.4502, -3.1467, 0.0], [21.8008, 12.5867, 0.0], [0.0, 0.0, 18.0]], "fractional_positions": {"Cu": "0.3323 0.0831 0.4272; 0.3389 0.3334 0.5792; 0.3352 0.5831 0.5728; 0.3273 0.8334 0.4208", "Al": "0.6593 0.1664 0.5043; 0.6724 0.4166 0.5028; 0.6752 0.6664 0.4958; 0.6614 0.9166 0.4972", "P": "0.9968 0.9987 0.5531; 0.9937 0.0011 0.4306; 0.0119 0.2480 0.5684; 0.0029 0.2521 0.4459; 0.0019 0.5011 0.5694; 0.0082 0.4987 0.4469; 0.9886 0.7521 0.5541; 0.9963 0.7480 0.4316", "Se": "0.9832 0.0839 0.5866; 0.6761 0.0919 0.3991; 0.6651 0.9957 0.5822; 0.9536 0.9220 0.3945; 0.3420 0.9164 0.5821; 0.3514 0.9907 0.3955; 0.9638 0.3385 0.6037; 0.6726 0.3374 0.4164; 0.6896 0.2389 0.6028; 0.9591 0.1731 0.4093; 0.3571 0.1671 0.5985; 0.3504 0.2450 0.4143; 0.9563 0.5919 0.6009; 0.6811 0.5839 0.4134; 0.6859 0.4907 0.6045; 0.9924 0.4164 0.4179; 0.3586 0.4220 0.6055; 0.3520 0.4957 0.4178; 0.9778 0.8374 0.5836; 0.6821 0.8385 0.3963; 0.6698 0.7450 0.5857; 0.9744 0.6671 0.4015; 0.3484 0.6731 0.5907; 0.3550 0.7389 0.3973"}}, "notes_on_the_results": {"doubts": ["In LDA the wider stripes relax to another form, so no wall is given for those."]}, "run_times": ["r²SCAN+rVV10 relaxation in VASP, 2 runs (10 atoms): 655 to 1,037 s each on 16 vCPUs (Intel Xeon).", "r²SCAN+rVV10 relaxation in VASP, 8 runs (10 to 40 atoms): 337 to 5,956 s each on 32 vCPUs (AMD EPYC, Intel Xeon).", "PBEsol relaxation in VASP (10 atoms): 1,210 s on 8 vCPUs (Intel Xeon).", "PBEsol relaxation in VASP (10 atoms): 719 s on 16 vCPUs (AMD EPYC).", "PBEsol relaxation in VASP, 6 runs (20 to 40 atoms): 149 to 3,055 s each on 32 vCPUs (AMD EPYC, Intel Xeon).", "LDA relaxation in VASP (10 atoms): 976 s on 8 vCPUs (Intel Xeon).", "LDA relaxation in VASP (10 atoms): 445 s on 16 vCPUs (Intel Xeon).", "LDA relaxation in VASP, 9 runs (20 to 40 atoms): 99 to 5,811 s each on 32 vCPUs (AMD EPYC, Intel Xeon)."]}